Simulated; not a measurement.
{"series": "Mn in place of Mo at the dislocations of Mo", "what_changes": "the dislocation", "about": "These values are gathered from the members' own records, and the series may have further members that aren't given here. A pair of members is compared in the methods that have both. The methods disagree on it if two put it in opposite orders, each by more than any stated margin, and it's otherwise too close to tell if one is within that margin. Signs are counted likewise. A percentage is null where the mean size is within the margin. Agreement between methods doesn't show that they're right.", "quantities": [{"quantity": "the binding energy at the best place found, in eV (positive for attraction)", "methods_and_checks": ["Plane-wave PAW DFT, on periodic arrays of dislocations 1 to 4 nm apart. PBEsol relaxed the structures, or RPBE those of Fe, Co and Ni, and the other methods are single points. This kind of calculation narrowly missed its check against measurements. r²SCAN gave 9 of 13 bindings within a factor of 1.5 (median error 18%), while H in Al, N in Fe, O in Ta and Ag in Al were 36 to 70% too weak. Differences between like cases had 13 of 16 signs right, but a median error of 53%, where 50% was allowed. That covers only the hosts Al, Fe, Ni, Cu, Ag, Ta and W."], "members": [{"member": "1/2⟨111⟩ edge dislocation", "note": "Its record lists doubts.", "PBEsol": 1.07, "r²SCAN": 0.62, "RPBE": 0.8}, {"member": "1/2⟨111⟩ screw dislocation", "PBEsol": 0.4, "r²SCAN": 0.37, "RPBE": 0.37}, {"member": "1/2⟨111⟩ 71° mixed dislocation", "note": "Its record lists doubts.", "PBEsol": 1.04, "r²SCAN": 0.58, "RPBE": 0.78}, {"member": "⟨100⟩ edge dislocation", "note": "Its record lists doubts.", "PBEsol": 1.59, "r²SCAN": 0.97, "RPBE": 1.26}], "agreement": {"margin": 0.03, "all methods": {"on_each_member's_sign": {"agree": 4, "disagree": 0}, "on_each_pair's_order": {"agree": 5, "disagree": 0, "too_close_to_tell": 1}}, "r²SCAN against PBEsol": {"on_each_member's_sign": {"agree": 4, "disagree": 0}, "on_each_pair's_order": {"agree": 5, "disagree": 0, "too_close_to_tell": 1}, "mean_difference": -0.39, "mean_absolute_difference_as_percent_of_the_mean_size": 38.0, "mean_absolute_difference_in_changes_between_members_as_percent_of_their_mean_size": 49.4}, "RPBE against PBEsol": {"on_each_member's_sign": {"agree": 4, "disagree": 0}, "on_each_pair's_order": {"agree": 5, "disagree": 0, "too_close_to_tell": 1}, "mean_difference": -0.223, "mean_absolute_difference_as_percent_of_the_mean_size": 21.7, "mean_absolute_difference_in_changes_between_members_as_percent_of_their_mean_size": 25.3}}}]}